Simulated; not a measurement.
{"series": "Wet etching by HF₂⁻ with NH₄⁺, with 3 further water molecules: Si–N(SiH₃)₂, with NH₂ or OH on the centre", "what_changes": "the number of OH groups on the centre", "about": "These values are gathered from the members' own records, and the series may have further members that aren't given here. A pair of members is compared in the methods that have both. The methods disagree on it if two put it in opposite orders, each by more than any stated margin, and it's otherwise too close to tell if one is within that margin. Signs are counted likewise. A percentage is null where the mean size is within the margin. Agreement between methods doesn't show that they're right.", "quantities": [{"quantity": "the free-energy barrier at 25 °C, in kJ/mol, as the largest rise from the separate reactants, their complex or an intermediate", "methods_and_checks": ["Each cluster is a free molecule, whose name gives the bond that breaks after a dash, or as atoms 1 and 2 of its SMILES, and one step's rate isn't a film's etch rate. The functionals' values are def2-TZVPD single points by PySCF 2.15.1, in SMD water unless another continuum is named, on B3LYP-D4's structures, which a learned potential proposed, and with B3LYP-D4's vibrations. Any CCSD(T) is Psi4 1.11's DLPNO, with MP2's correction to the basis limit and ωB97M-V's solvation. The separate reactants are the cluster alone, and the etchant with its waters, each at 1 mol/L but for water, which is pure. Every method's barrier is along the path whose top is the lowest found by ωB97M-V, though it may start from a minimum beside that path, and every method's highest free energy is on that same path, which needn't be the lowest by the other methods. These calculations missed their check against measurements. ωB97M-V's barriers are 13 kJ/mol (17%) off on average for molecules in water, and order 49 of 53 clearly different pairs rightly, but its differences are about as far off as the measured ones are large. Against films' etch rates it's 27 kJ/mol (30%) off for Si, Ge and their compounds, and 44 (54%) too low for metals' oxides. It orders only 24 of 35 clear pairs of films rightly, and wrongly makes nitride faster than silica in dilute HF, and Ge slower than Si in H₂O₂.", "The etchant's parts start together, and the cost of bringing them together from a dilute bath is left out."]}, {"quantity": "the path's highest free energy above the separate reactants at 25 °C, in kJ/mol", "methods_and_checks": ["Each cluster is a free molecule, whose name gives the bond that breaks after a dash, or as atoms 1 and 2 of its SMILES, and one step's rate isn't a film's etch rate. The functionals' values are def2-TZVPD single points by PySCF 2.15.1, in SMD water unless another continuum is named, on B3LYP-D4's structures, which a learned potential proposed, and with B3LYP-D4's vibrations. Any CCSD(T) is Psi4 1.11's DLPNO, with MP2's correction to the basis limit and ωB97M-V's solvation. The separate reactants are the cluster alone, and the etchant with its waters, each at 1 mol/L but for water, which is pure. Every method's barrier is along the path whose top is the lowest found by ωB97M-V, though it may start from a minimum beside that path, and every method's highest free energy is on that same path, which needn't be the lowest by the other methods. These calculations missed their check against measurements. ωB97M-V's barriers are 13 kJ/mol (17%) off on average for molecules in water, and order 49 of 53 clearly different pairs rightly, but its differences are about as far off as the measured ones are large. Against films' etch rates it's 27 kJ/mol (30%) off for Si, Ge and their compounds, and 44 (54%) too low for metals' oxides. It orders only 24 of 35 clear pairs of films rightly, and wrongly makes nitride faster than silica in dilute HF, and Ge slower than Si in H₂O₂.", "The etchant's parts start together, and the cost of bringing them together from a dilute bath is left out."], "members": [{"member": "Si(NH₂)₃–N(SiH₃)₂", "ωB97M-V": 31.2, "PBE0-D3(BJ)": 29.5, "r²SCAN-D4": 23.9, "LC-ωPBE-D3(BJ)": 37.4, "ωB97M-V in C-PCM": 47.0}, {"member": "Si(NH₂)₂(OH)–N(SiH₃)₂", "ωB97M-V": 32.1, "PBE0-D3(BJ)": 30.7, "r²SCAN-D4": 24.4, "LC-ωPBE-D3(BJ)": 30.2, "ωB97M-V in C-PCM": 40.5}, {"member": "Si(NH₂)(OH)₂–N(SiH₃)₂", "ωB97M-V": 22.7, "PBE0-D3(BJ)": 24.9, "r²SCAN-D4": 16.2, "LC-ωPBE-D3(BJ)": 22.9, "ωB97M-V in C-PCM": 34.1}, {"member": "Si(OH)₃–N(SiH₃)₂", "ωB97M-V": 62.6, "PBE0-D3(BJ)": 73.0, "r²SCAN-D4": 64.7, "LC-ωPBE-D3(BJ)": 72.3, "ωB97M-V in C-PCM": 65.6}], "agreement": {"margin": 4.0, "all methods": {"on_each_member's_sign": {"agree": 4, "disagree": 0}, "on_each_pair's_order": {"agree": 5, "disagree": 0, "too_close_to_tell": 1}}, "PBE0-D3(BJ) against ωB97M-V": {"on_each_member's_sign": {"agree": 4, "disagree": 0}, "on_each_pair's_order": {"agree": 5, "disagree": 0, "too_close_to_tell": 1}, "mean_difference": 2.37, "mean_absolute_difference_as_percent_of_the_mean_size": 10.6, "mean_absolute_difference_in_changes_between_members_as_percent_of_their_mean_size": 33.1}, "r²SCAN-D4 against ωB97M-V": {"on_each_member's_sign": {"agree": 4, "disagree": 0}, "on_each_pair's_order": {"agree": 5, "disagree": 0, "too_close_to_tell": 1}, "mean_difference": -4.85, "mean_absolute_difference_as_percent_of_the_mean_size": 15.9, "mean_absolute_difference_in_changes_between_members_as_percent_of_their_mean_size": 25.0}, "LC-ωPBE-D3(BJ) against ωB97M-V": {"on_each_member's_sign": {"agree": 4, "disagree": 0}, "on_each_pair's_order": {"agree": 5, "disagree": 0, "too_close_to_tell": 1}, "mean_difference": 3.55, "mean_absolute_difference_as_percent_of_the_mean_size": 12.1, "mean_absolute_difference_in_changes_between_members_as_percent_of_their_mean_size": 33.8}, "ωB97M-V in C-PCM against ωB97M-V": {"on_each_member's_sign": {"agree": 4, "disagree": 0}, "on_each_pair's_order": {"agree": 5, "disagree": 0, "too_close_to_tell": 1}, "mean_difference": 9.65, "mean_absolute_difference_as_percent_of_the_mean_size": 26.0, "mean_absolute_difference_in_changes_between_members_as_percent_of_their_mean_size": 34.3}}}]}